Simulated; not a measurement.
{"material": "P-3m1 La₂O₃(0001) on P4₂/mmc PtS(101)", "family": "junctions of semiconductors and insulators", "design": {"substrate": "PtS", "film": "La2O3", "fit": 1}, "method": "One abrupt interface between two stoichiometric slabs in vacuum, at 0 K, with the film strained to the substrate. Indices are on the axes of each space group's standard setting. Each crystal was relaxed beforehand in r²SCAN+rVV10 in VASP. The learned potential PET-MAD ranked its faces and endings, and with D3 chose the arrangement, and but for magnetic metals and some other magnets set the film's thinning and inner displacements and each slab's far face, which DFT holds as they are. r²SCAN+rVV10 in our DFT code (PAW, 480 eV, dipole correction) relaxed up to 6 Å on each side of the interface, and the same atoms of each slab alone, for up to three pairs of endings. The values are those of the pair with the highest work of separation less the cost of its two cuts, which is the potential's less what the bare slabs gain in DFT. Band edges are those of the unstrained bulk crystals in HSE06, plus any spin–orbit shift from r²SCAN in VASP, lined up by the atoms' potentials in each slab's middle, and followed to the interface along any field there.", "check_against_measurements": {"summary": "The valence offsets were compared with published measurements on 103 pairs, whatever face was measured, and the conduction offsets on 40, many of them derived from measured gaps. They were 0.91 and 0.93 eV off (root mean square). Half of the valence offsets were within 0.38 eV, but 19 missed by over 1 eV, and the worst by 3.9 eV. Sorted afterwards, those with a face that is said to be made neutral by a partly filled plane, or with a warning of a field, did no better than predicting no change, and those with a gap of over 6 eV were about 1.2 eV off. The work and the dipole are unchecked. About a fifth of the library was added after this comparison: most of its magnets, ordered alloys and semimetals, every crystal of over 24 atoms, and those with Pr, Nd or a noble gas.", "properties": {"valence offset": {"bar": "missed, with a mean error in a change of 0.92 eV, against a bar of 0.35 and 1.76 for predicting no change", "least_change_taken_as_resolved": "0.95 eV"}, "conduction offset": {"bar": "missed, with a mean error in a change of 0.70 eV, against a bar of 0.35 and 1.42 for predicting no change", "least_change_taken_as_resolved": "0.95 eV"}}}, "warnings": ["Nothing tests how far the two crystals would react in time, or whether this interface could be grown. Other faces, endings or oxygen contents can give very different values."], "caution": "Some of these results are doubtful; see the notes after them.", "substrate": {"formula": "PtS", "space_group": "P4_2/mmc", "lattice_lengths_A": [3.476, 3.476, 6.121], "face": "(101)", "cells_in_the_ending": 1, "outer_planes_before_relaxing": "S, Pt₂ at 0.8 Å, S at 1.5 Å", "on_the_relaxed_bare_face": "each element's outermost atom lies at a depth of 0.0 Å for S and 0.8 Å for Pt", "hse06_gap_eV": 1.57, "r2scan_rvv10_gap_without_spin_orbit_coupling_eV": 0.8, "spin_orbit_coupling_included": true, "bare_ionisation_energy_eV": 6.04, "bare_electron_affinity_eV": 4.47}, "film": {"formula": "La2O3", "space_group": "P-3m1", "lattice_lengths_A": [3.924, 3.924, 6.077], "face": "(0001)", "cells_in_the_ending": 1, "outer_planes_before_relaxing": "O, La at 0.7 Å, O at 2.1 Å", "on_the_relaxed_bare_face": "each element's outermost atom lies at a depth of 0.0 Å for O and 0.6 Å for La", "note": "The lattice lengths are the unstrained crystal's, and the bare levels the strained film's.", "hse06_gap_eV": 5.27, "r2scan_rvv10_gap_without_spin_orbit_coupling_eV": 4.18, "spin_orbit_coupling_included": true, "bare_ionisation_energy_eV": 6.07, "bare_electron_affinity_eV": 0.8}, "fit": "7 cells of La₂O₃(0001) on 4 of PtS(101), with [1-100] along [010], in 97.9 Å² and 233 atoms; the film is strained by +2.5% and +2.3% in the plane and −3.1% along its normal", "values": {"valence_offset_eV": -1.67, "conduction_offset_eV": 2.04, "work_of_separation_J_per_m2": 1.47, "shortest_distance_across_A": 2.01, "interface_dipole_eV": -1.63, "alignment": "straddling (type I), with the lower conduction edge in PtS and the higher valence edge in PtS"}, "standard_errors": {}, "definitions": {"valence_offset_eV": "The film's valence edge less the substrate's.", "conduction_offset_eV": "The film's conduction edge less the substrate's.", "work_of_separation_J_per_m2": "The energy to part the interface into two relaxed slabs, with the film still strained.", "shortest_distance_across_A": "The shortest distance between an atom of the substrate and one of the film.", "interface_dipole_eV": "How far joining raises the film's levels against the substrate's, from where a common vacuum level puts them."}, "search": ["the learned potential PET-MAD, with D3's dispersion, relaxed 32 placings, and has a work of separation of 1.76 J/m² for this one", "PtS ends, before relaxing and in one cell of its face, in S, Pt₂ at 0.8 Å, S at 1.5 Å", "La₂O₃ ends, before relaxing and in one cell of its face, in O, La at 0.7 Å, O at 2.1 Å"], "other_endings": [], "bonding": "shortest distance across 2.01 Å (O–Pt, the film's atom first); contacts within 1.17 times their covalent radii and 0.7 Å of both atoms' shortest: O–Pt 4.1 per nm² at 2.01–2.09 Å, La–S 8.2 per nm² at 2.92–3.55 Å, La–Pt 4.1 per nm² at 3.22–3.80 Å", "structure": {"cell_A": [[-6.953, 0.0, 0.0], [-3.476, -14.079, 0.0], [0.0, 0.0, 53.76]], "symbols": "S Pt Pt S S Pt Pt S S Pt Pt S S Pt Pt S S Pt Pt S S Pt Pt S S Pt Pt S S Pt Pt S S Pt Pt S S Pt Pt S S Pt Pt S S Pt Pt S S Pt Pt S S Pt Pt S S Pt Pt S S Pt Pt S S Pt Pt S S Pt Pt S S Pt Pt S S Pt Pt S S Pt Pt S S Pt Pt S S Pt Pt S S Pt Pt S S Pt Pt S S Pt Pt S S Pt Pt S S Pt Pt S S Pt Pt S S Pt Pt S S Pt Pt S S Pt Pt S O La O La O O La O La O O La O La O O La O La O O La O La O O La O La O O La O La O O La O La O O La O La O O La O La O O La O La O O La O La O O La O La O O La O La O O La O La O O La O La O O La O La O O La O La O O La O La O O La O La O O La O La O", "substrate_atoms": 128, "positions_from_the_learned_potential_A": [[-6.95, -3.59, 6.75], [-5.22, -4.9, 7.54], [-6.95, -1.49, 7.55], [-6.95, -6.28, 8.2], [-6.95, -1.92, 9.76], [-5.21, -3.26, 10.47], [-6.95, -6.77, 10.48], [-6.95, -4.59, 11.23], [-6.95, -0.21, 12.74], [-5.21, -1.54, 13.49], [-6.95, -5.06, 13.49], [-6.95, -2.88, 14.25], [-6.95, -5.54, 15.76], [-5.21, -6.87, 16.52], [-6.95, -3.35, 16.52], [-6.95, -1.16, 17.27], [-6.95, -3.82, 18.78], [-5.21, -5.15, 19.54], [-6.95, -1.63, 19.54], [-6.95, -6.48, 20.3], [-6.95, -2.1, 21.81], [-5.21, -3.43, 22.56], [-6.95, -6.95, 22.56], [-6.95, -4.76, 23.32], [-6.94, -0.4, 24.83], [-5.2, -1.71, 25.64], [-6.92, -5.24, 25.56], [-6.93, -3.06, 26.38], [-6.94, -5.78, 27.76], [-5.2, -7.09, 28.48], [-7.09, -3.67, 28.59], [-6.97, -1.46, 29.29], [-3.48, -3.59, 6.75], [-1.74, -4.9, 7.54], [-3.47, -1.49, 7.55], [-3.48, -6.28, 8.2], [-3.47, -1.92, 9.76], [-1.74, -3.26, 10.47], [-3.48, -6.77, 10.48], [-3.47, -4.59, 11.23], [-3.48, -0.21, 12.74], [-1.74, -1.54, 13.49], [-3.48, -5.06, 13.49], [-3.48, -2.88, 14.25], [-3.48, -5.54, 15.76], [-1.74, -6.87, 16.52], [-3.48, -3.35, 16.52], [-3.48, -1.16, 17.27], [-3.48, -3.82, 18.78], [-1.74, -5.15, 19.54], [-3.48, -1.63, 19.54], [-3.48, -6.48, 20.3], [-3.48, -2.1, 21.81], [-1.74, -3.43, 22.56], [-3.48, -6.95, 22.56], [-3.48, -4.76, 23.32], [-3.46, -0.4, 24.83], [-1.72, -1.72, 25.64], [-3.5, -5.23, 25.56], [-3.47, -3.05, 26.39], [-3.47, -5.76, 27.77], [-8.67, -7.16, 28.32], [-3.47, -3.62, 28.61], [-3.51, -1.4, 29.35], [-6.95, -10.63, 6.75], [-5.22, -11.94, 7.54], [-6.95, -8.53, 7.55], [-6.95, -13.32, 8.2], [-6.95, -8.96, 9.76], [-5.21, -10.3, 10.47], [-6.95, -13.81, 10.48], [-6.95, -11.63, 11.23], [-6.95, -7.25, 12.74], [-5.21, -8.58, 13.49], [-6.95, -12.1, 13.49], [-6.95, -9.91, 14.25], [-6.95, -12.58, 15.76], [-5.21, -13.91, 16.52], [-6.95, -10.39, 16.52], [-6.95, -8.2, 17.27], [-6.95, -10.86, 18.78], [-5.21, -12.19, 19.54], [-6.95, -8.67, 19.54], [-6.95, -13.52, 20.3], [-6.95, -9.14, 21.81], [-5.21, -10.47, 22.56], [-6.95, -13.99, 22.56], [-6.95, -11.8, 23.32], [-6.96, -7.44, 24.82], [-5.22, -8.77, 25.6], [-6.96, -12.28, 25.58], [-6.97, -10.1, 26.35], [-6.96, -12.77, 27.85], [-1.77, -0.1, 28.48], [-6.85, -10.55, 28.59], [-6.97, -8.36, 29.32], [-3.48, -10.63, 6.75], [-8.69, -11.94, 7.54], [-3.47, -8.53, 7.55], [-3.48, -13.32, 8.2], [-3.47, -8.96, 9.76], [-8.69, -10.3, 10.47], [-3.48, -13.81, 10.48], [-3.47, -11.63, 11.23], [-3.48, -7.25, 12.74], [-8.69, -8.58, 13.49], [-3.48, -12.1, 13.49], [-3.48, -9.91, 14.25], [-3.48, -12.58, 15.76], [-8.69, -13.91, 16.52], [-3.48, -10.39, 16.52], [-3.48, -8.2, 17.27], [-3.48, -10.86, 18.78], [-8.69, -12.19, 19.54], [-3.48, -8.67, 19.54], [-3.48, -13.52, 20.3], [-3.48, -9.14, 21.81], [-8.69, -10.47, 22.56], [-3.48, -13.99, 22.56], [-3.48, -11.8, 23.32], [-3.49, -7.43, 24.82], [-8.7, -8.75, 25.62], [-3.48, -12.29, 25.58], [-3.48, -10.11, 26.35], [-3.5, -12.81, 27.83], [-5.24, -0.09, 28.49], [-3.55, -10.61, 28.58], [-3.43, -8.41, 29.21], [-5.22, -4.83, 47.01], [-4.06, -6.85, 46.44], [-2.89, -4.83, 44.96], [-5.21, -4.83, 43.53], [-4.05, -6.84, 42.89], [-5.21, -4.83, 41.13], [-4.05, -6.84, 40.51], [-2.89, -4.84, 39.07], [-5.21, -4.83, 37.63], [-4.05, -6.84, 37.02], [-5.2, -4.97, 35.2], [-3.97, -6.86, 34.57], [-2.59, -4.71, 33.17], [-5.48, -4.96, 31.53], [-4.25, -6.96, 32.13], [-1.74, -6.84, 47.01], [-7.54, -8.86, 46.44], [-6.36, -6.84, 44.96], [-1.73, -6.84, 43.53], [-7.52, -8.85, 42.89], [-1.73, -6.84, 41.13], [-7.52, -8.85, 40.51], [-6.37, -6.85, 39.07], [-1.73, -6.84, 37.63], [-7.53, -8.85, 37.02], [-1.75, -6.91, 35.26], [-7.5, -8.83, 34.56], [-7.12, -6.54, 32.77], [-2.04, -6.34, 31.41], [-6.55, -10.93, 30.55], [-8.69, -10.87, 47.01], [-7.54, -12.88, 46.44], [-6.36, -10.86, 44.96], [-8.69, -10.87, 43.53], [-7.52, -12.88, 42.89], [-8.68, -10.87, 41.13], [-7.52, -12.88, 40.51], [-6.37, -10.87, 39.07], [-8.68, -10.87, 37.63], [-7.53, -12.88, 37.02], [-8.6, -10.83, 35.27], [-7.57, -12.79, 34.6], [-6.08, -10.5, 33.17], [-8.62, -11.03, 31.64], [-7.38, -13.1, 32.18], [-5.22, -8.86, 47.01], [-4.06, -10.87, 46.44], [-2.89, -8.85, 44.96], [-5.21, -8.86, 43.53], [-4.05, -10.87, 42.89], [-5.21, -8.85, 41.13], [-4.05, -10.86, 40.51], [-2.89, -8.86, 39.07], [-5.21, -8.85, 37.63], [-4.05, -10.87, 37.02], [-5.21, -8.74, 35.22], [-4.02, -10.87, 34.57], [-2.79, -9.37, 32.96], [-4.98, -9.15, 31.56], [-3.73, -11.08, 30.61], [-5.22, -0.81, 47.01], [-4.06, -2.82, 46.44], [-2.89, -0.81, 44.96], [-5.21, -0.81, 43.53], [-4.05, -2.82, 42.89], [-5.21, -0.81, 41.13], [-4.05, -2.82, 40.51], [-2.89, -0.81, 39.07], [-5.21, -0.81, 37.63], [-4.05, -2.82, 37.02], [-5.22, -0.78, 35.07], [-4.08, -2.98, 34.57], [-3.67, -1.9, 32.62], [-5.39, -0.78, 31.84], [-3.44, -4.37, 30.53], [-5.22, -12.88, 47.01], [-0.59, -0.81, 46.44], [-9.84, -12.88, 44.96], [-5.21, -12.88, 43.53], [-0.57, -0.81, 42.89], [-5.21, -12.88, 41.13], [-0.57, -0.81, 40.51], [-9.84, -12.88, 39.07], [-5.21, -12.88, 37.63], [-0.57, -0.81, 37.02], [-5.28, -12.92, 35.19], [-0.59, -0.78, 34.6], [-9.95, -12.53, 33.08], [-5.22, -12.78, 31.41], [-0.9, -0.75, 32.24], [-1.74, -2.82, 47.01], [-7.54, -4.83, 46.44], [-6.36, -2.82, 44.96], [-1.73, -2.82, 43.53], [-7.52, -4.83, 42.89], [-1.73, -2.82, 41.13], [-7.52, -4.83, 40.51], [-6.37, -2.82, 39.07], [-1.73, -2.82, 37.63], [-7.53, -4.83, 37.02], [-1.74, -2.74, 35.23], [-7.57, -4.83, 34.55], [-6.36, -3.22, 32.97], [-1.83, -2.84, 31.6], [-7.48, -4.57, 30.46]], "relaxed_positions_A": [[-6.95, -3.59, 6.75], [-5.22, -4.9, 7.54], [-6.95, -1.49, 7.55], [-6.95, -6.28, 8.2], [-6.95, -1.92, 9.76], [-5.21, -3.26, 10.47], [-6.95, -6.77, 10.48], [-6.95, -4.59, 11.23], [-6.95, -0.21, 12.74], [-5.21, -1.54, 13.49], [-6.95, -5.06, 13.49], [-6.95, -2.88, 14.25], [-6.95, -5.54, 15.76], [-5.21, -6.87, 16.52], [-6.95, -3.35, 16.52], [-6.95, -1.16, 17.27], [-6.95, -3.82, 18.78], [-5.21, -5.15, 19.54], [-6.95, -1.63, 19.54], [-6.95, -6.48, 20.3], [-6.95, -2.1, 21.81], [-5.21, -3.43, 22.56], [-6.95, -6.95, 22.56], [-6.95, -4.76, 23.32], [-6.95, -0.4, 24.84], [-5.2, -1.71, 25.64], [-6.92, -5.23, 25.57], [-6.93, -3.06, 26.41], [-6.94, -5.77, 27.78], [-5.21, -7.08, 28.5], [-7.09, -3.66, 28.61], [-6.97, -1.45, 29.31], [-3.48, -3.59, 6.75], [-1.74, -4.9, 7.54], [-3.47, -1.49, 7.55], [-3.48, -6.28, 8.2], [-3.47, -1.92, 9.76], [-1.74, -3.26, 10.47], [-3.48, -6.77, 10.48], [-3.47, -4.59, 11.23], [-3.48, -0.21, 12.74], [-1.74, -1.54, 13.49], [-3.48, -5.06, 13.49], [-3.48, -2.88, 14.25], [-3.48, -5.54, 15.76], [-1.74, -6.87, 16.52], [-3.48, -3.35, 16.52], [-3.48, -1.16, 17.27], [-3.48, -3.82, 18.78], [-1.74, -5.15, 19.54], [-3.48, -1.63, 19.54], [-3.48, -6.48, 20.3], [-3.48, -2.1, 21.81], [-1.74, -3.43, 22.56], [-3.48, -6.95, 22.56], [-3.48, -4.76, 23.32], [-3.46, -0.4, 24.84], [-1.73, -1.73, 25.62], [-3.5, -5.22, 25.57], [-3.47, -3.05, 26.41], [-3.47, -5.75, 27.78], [-8.67, -7.14, 28.34], [-3.44, -3.61, 28.62], [-3.51, -1.41, 29.36], [-6.95, -10.63, 6.75], [-5.22, -11.94, 7.54], [-6.95, -8.53, 7.55], [-6.95, -13.32, 8.2], [-6.95, -8.96, 9.76], [-5.21, -10.3, 10.47], [-6.95, -13.81, 10.48], [-6.95, -11.63, 11.23], [-6.95, -7.25, 12.74], [-5.21, -8.58, 13.49], [-6.95, -12.1, 13.49], [-6.95, -9.91, 14.25], [-6.95, -12.58, 15.76], [-5.21, -13.91, 16.52], [-6.95, -10.39, 16.52], [-6.95, -8.2, 17.27], [-6.95, -10.86, 18.78], [-5.21, -12.19, 19.54], [-6.95, -8.67, 19.54], [-6.95, -13.52, 20.3], [-6.95, -9.14, 21.81], [-5.21, -10.47, 22.56], [-6.95, -13.99, 22.56], [-6.95, -11.8, 23.32], [-6.96, -7.43, 24.83], [-5.23, -8.78, 25.59], [-6.96, -12.28, 25.6], [-6.97, -10.1, 26.37], [-6.96, -12.77, 27.87], [-1.76, -0.09, 28.53], [-6.84, -10.53, 28.6], [-6.96, -8.37, 29.33], [-3.48, -10.63, 6.75], [-8.69, -11.94, 7.54], [-3.47, -8.53, 7.55], [-3.48, -13.32, 8.2], [-3.47, -8.96, 9.76], [-8.69, -10.3, 10.47], [-3.48, -13.81, 10.48], [-3.47, -11.63, 11.23], [-3.48, -7.25, 12.74], [-8.69, -8.58, 13.49], [-3.48, -12.1, 13.49], [-3.48, -9.91, 14.25], [-3.48, -12.58, 15.76], [-8.69, -13.91, 16.52], [-3.48, -10.39, 16.52], [-3.48, -8.2, 17.27], [-3.48, -10.86, 18.78], [-8.69, -12.19, 19.54], [-3.48, -8.67, 19.54], [-3.48, -13.52, 20.3], [-3.48, -9.14, 21.81], [-8.69, -10.47, 22.56], [-3.48, -13.99, 22.56], [-3.48, -11.8, 23.32], [-3.5, -7.43, 24.83], [-8.71, -8.76, 25.61], [-3.49, -12.29, 25.59], [-3.49, -10.11, 26.37], [-3.51, -12.8, 27.85], [-5.23, -0.09, 28.49], [-3.56, -10.59, 28.6], [-3.43, -8.4, 29.23], [-5.22, -4.82, 47.07], [-4.06, -6.84, 46.5], [-2.89, -4.82, 45.01], [-5.21, -4.82, 43.58], [-4.05, -6.83, 42.95], [-5.2, -4.82, 41.19], [-4.05, -6.83, 40.57], [-2.89, -4.83, 39.13], [-5.2, -4.82, 37.69], [-4.05, -6.83, 37.07], [-5.2, -4.96, 35.22], [-3.96, -6.85, 34.62], [-2.6, -4.73, 33.2], [-5.42, -4.91, 31.62], [-4.23, -6.93, 32.13], [-1.74, -6.83, 47.07], [-7.54, -8.85, 46.5], [-6.36, -6.83, 45.01], [-1.73, -6.84, 43.58], [-7.52, -8.84, 42.95], [-1.73, -6.83, 41.19], [-7.52, -8.84, 40.57], [-6.36, -6.84, 39.13], [-1.73, -6.83, 37.69], [-7.52, -8.85, 37.07], [-1.75, -6.9, 35.31], [-7.5, -8.82, 34.63], [-7.09, -6.55, 32.8], [-2.01, -6.32, 31.44], [-6.57, -10.93, 30.55], [-8.69, -10.86, 47.07], [-7.54, -12.87, 46.5], [-6.36, -10.86, 45.01], [-8.68, -10.86, 43.58], [-7.52, -12.87, 42.95], [-8.68, -10.86, 41.19], [-7.52, -12.87, 40.57], [-6.36, -10.86, 39.13], [-8.68, -10.86, 37.69], [-7.52, -12.87, 37.07], [-8.6, -10.82, 35.3], [-7.56, -12.79, 34.66], [-6.08, -10.54, 33.19], [-8.61, -11.03, 31.71], [-7.39, -13.11, 32.23], [-5.22, -8.85, 47.07], [-4.06, -10.86, 46.5], [-2.89, -8.84, 45.01], [-5.21, -8.85, 43.58], [-4.05, -10.86, 42.95], [-5.2, -8.84, 41.19], [-4.05, -10.86, 40.57], [-2.89, -8.85, 39.13], [-5.2, -8.84, 37.69], [-4.05, -10.86, 37.07], [-5.2, -8.74, 35.25], [-4.03, -10.86, 34.64], [-2.82, -9.33, 32.99], [-4.96, -9.11, 31.62], [-3.69, -11.06, 30.6], [-5.22, -0.8, 47.07], [-4.06, -2.81, 46.5], [-2.89, -0.8, 45.01], [-5.21, -0.8, 43.58], [-4.05, -2.81, 42.95], [-5.2, -0.8, 41.19], [-4.05, -2.81, 40.57], [-2.89, -0.8, 39.13], [-5.2, -0.8, 37.69], [-4.05, -2.81, 37.07], [-5.21, -0.78, 35.1], [-4.07, -2.97, 34.63], [-3.72, -1.98, 32.6], [-5.42, -0.78, 31.87], [-3.41, -4.38, 30.51], [-5.22, -12.87, 47.07], [-0.58, -0.8, 46.5], [-9.84, -12.87, 45.01], [-5.21, -12.87, 43.58], [-0.57, -0.8, 42.95], [-5.2, -12.87, 41.19], [-0.57, -0.8, 40.57], [-9.84, -12.87, 39.13], [-5.2, -12.87, 37.69], [-0.57, -0.8, 37.07], [-5.27, -12.91, 35.23], [-0.58, -0.79, 34.65], [-9.98, -12.52, 33.1], [-5.21, -12.73, 31.52], [-0.92, -0.72, 32.27], [-1.74, -2.81, 47.07], [-7.54, -4.82, 46.5], [-6.36, -2.81, 45.01], [-1.73, -2.81, 43.58], [-7.52, -4.82, 42.95], [-1.73, -2.81, 41.19], [-7.52, -4.82, 40.57], [-6.36, -2.81, 39.13], [-1.73, -2.81, 37.69], [-7.52, -4.82, 37.07], [-1.75, -2.73, 35.26], [-7.57, -4.83, 34.61], [-6.44, -3.17, 33.01], [-1.8, -2.82, 31.64], [-7.4, -4.54, 30.48]], "largest_force_eV_per_A": 0.051}, "notes_on_the_results": {"warnings": ["The joined cell has rearranged, moving an atom of O in La₂O₃ by 2.4 Å, and another search could end elsewhere."]}, "run_times": ["structure search with the learned potential PET-MAD and D3 (233 atoms): 877 s on 16 vCPUs (AMD EPYC).", "r²SCAN+rVV10 potentials and edges of a bulk crystal in our DFT code, 2 runs (4 to 5 atoms): 6 to 8 s each on 16 vCPUs (AMD EPYC, Intel Xeon).", "HSE06 band edges of a bulk crystal in our DFT code, 2 runs (4 to 5 atoms): 7 to 8 s each on 16 vCPUs (AMD EPYC, Intel Xeon).", "r²SCAN+rVV10 relaxation of a slab in our DFT code, 3 runs (105 to 233 atoms): 296 to 3,181 s each on 16 vCPUs (AMD EPYC, Intel Xeon).", "r²SCAN+rVV10 single point of a slab in our DFT code, 3 runs (105 to 233 atoms): 100 to 770 s each on 16 vCPUs (AMD EPYC)."]}